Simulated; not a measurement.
{"formula": "La3Ni7Si4", "space_group": "C2/m", "property": "orbital make-up of the electronic states", "method": {"name": "r²SCAN, with Löwdin's projections of the states", "program": "our DFT code", "known_error": "In our tests on 61 crystals, our DFT code and VASP agreed within 0.05 eV on a centre and 1 point on a share nine times in ten, but another choice of orbitals often changes a share by 10 to 60% of itself, and typically moves a centre by 0.1 eV, or by 0.3 for an early metal's d and 0.7 for a metal's p."}, "notes": ["Our DFT code projects the states on free atoms' orbitals, made orthogonal by Löwdin's method, and our own script averages over energy, so counts and shares are approximate.", "A shell's centre is the mean energy of the middle 80% of its filled states, over all its element's atoms, and its marks are the means around their 10% and 90% points. Its count includes its share of the bonds, so a formally empty shell has one too.", "Energies are from the Fermi level, and states are counted down to −12 eV, or −17 for La 5d and Si 3p. A shell may have gaps between its marks, so its centre is a mean and needn't be a level. Weight in a distant band can pull a mark far out, and the centre too.", "Densities of states are of both spins, and are converged to about 5%, except beside narrow peaks and in dips. Those at the Fermi level are averaged over about 0.1 eV, so beside a steep edge they take in its tail.", "The rest of the states lies in shells that aren't named, such as most elements' outer s, or in no orbital, as between the atoms. Most metals' empty p shells aren't projected on, so their neighbours' counts and shares take in part of that weight.", "The d shell of La is wide enough to take in part of the neighbours' states, so its weight in the filled states and at the Fermi level can be too high.", "The f shell of La is empty in the free atom, so its count is mixed in from other states, and its weight in the filled states and at the Fermi level depends much on the projection."], "caution": "The crystal's structure or ground state is in some doubt; see the notes after the results.", "values": {"filled_shells": {"La 5d": {"electrons_per_atom": 2.3, "centre_eV": -2.73, "lower_mark_eV": -7.3, "upper_mark_eV": -0.5}, "La 4f": {"electrons_per_atom": 0.2, "centre_eV": -1.81, "lower_mark_eV": -4.5, "upper_mark_eV": -0.3}, "Ni 3d": {"electrons_per_atom": 8.9, "centre_eV": -2.07, "lower_mark_eV": -3.6, "upper_mark_eV": -0.9}, "Si 3p": {"electrons_per_atom": 3.1, "centre_eV": -3.5, "lower_mark_eV": -6.2, "upper_mark_eV": -0.7}}, "states_at_the_fermi_level_per_eV_per_atom": 0.75, "mean_states_per_eV_per_atom_in_ranges_from_the_fermi_level": {"−1.5 to 0 eV": 1.19, "−0.3 to 0 eV": 0.67, "0 to 0.3 eV": 0.61, "0 to 1.5 eV": 0.55}, "shares_at_the_fermi_level_percent": {"Ni 3d": 45, "La 5d": 22, "Si 3p": 19, "La 4f": 2, "the rest": 12}, "states_at_the_fermi_level_per_eV_per_atom_of_its_element": {"La 5d": 0.79, "La 4f": 0.08, "Ni 3d": 0.67, "Si 3p": 0.5}}, "structure": {"cell": {"a": 15.837, "b": 3.953, "c": 9.924, "beta": 132.49}, "sites": [["La", "2a", 0, 0, 0], ["La", "4i", 0.3064, 0, 0.3005], ["Ni", "2c", 0, 0, 0.5], ["Ni", "4i", 0.1223, 0, 0.4034], ["Ni", "4i", 0.3021, 0, 1.0044], ["Ni", "4i", 0.4995, 0, 0.7087], ["Si", "4i", 0.1018, 0, 0.8199], ["Si", "4i", 0.3231, 0, 0.6368]], "relaxed_in": "r²SCAN", "starting_structure": "a guess, made by putting other elements into a known structure and scaling its cell"}, "ground_state": {"method": "r²SCAN", "program": "our DFT code", "energy_above_hull_meV_per_atom": 95, "magnetic_order": "none"}, "notes_on_the_results": {"notes": ["Within 1.5 eV of the Fermi level the density of states, per eV and atom and averaged over about 0.1 eV, is highest (2.20) at −1.40 eV. Within 1.5 eV of the Fermi level it is lowest (0.43) at +0.90 eV.", "The remaining notes are on the crystal's structure and ground state.", "The crystal's relaxation moved far from the starting structure."]}, "run_times": {"this_property": ["Our DFT code, r²SCAN single point with density of states (14 atoms, 10×10×10 k-mesh, 18×18×18 k-mesh for the density of states): 3.0 min on 16 vCPUs (AMD EPYC)."]}}